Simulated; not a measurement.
{"formula": "RuPd8", "space_group": "I4/mmm", "property": "magnetocrystalline anisotropy and orbital moments", "method": {"name": "r²SCAN with spin–orbit coupling, in the projected form, by second variation, summed by tetrahedra", "program": "dft", "known_error": "On 20 ferromagnetic metals in our tests, given their measured structures and orders, it had the measured easy direction for 16 and the anisotropy constant within a factor of two for 10, but another order can reverse its sign. r²SCAN has no unique form for spins that can tilt. On 60 random magnets with small cells, in the DFT code but with smearing, older PAW data and coarser k-meshes, the spin–orbit part in its multicollinear form, which we trust less, differed from the projected form's by a median of 21%, and had the other sign for 6. In the projected form, second variation came within 10% of self-consistent runs for 56 of the 58 of those that had both."}, "notes": ["These values belong to the calculated collinear order, which may well not be the real one, and another order would have others.", "The anisotropy field is 2K/M, the magnetic hardness is √(K/μ₀M²), and the bound on the energy product is for a coercivity as large as that field.", "The anisotropy is for 0 K, and includes the dipolar energy. We haven't tested the orbital moments against measurements.", "An element's sites are numbered as they come in the structure.", "The remaining notes are on the crystal's structure and ground state.", "r²SCAN can give a metal moments that are too large, or that the real one lacks, and can choose the wrong order."], "caution": "The crystal's structure or ground state is in some doubt; see the notes after the results.", "structure": {"cell": {"a": 8.308, "c": 3.902}, "sites": [["Ru", "2a", 0, 0, 0], ["Pd", "8h", 0.3357, 0.3357, 0], ["Pd", "8i", 0.3314, 0, 0]], "relaxed_in": "r²SCAN", "starting_structure": "a guess, made by putting other elements into a structure that a learned potential had relaxed, and scaling its cell"}, "values": {"anisotropy_constant_MJ_per_m3": 0.69, "anisotropy_energy_meV_per_magnetic_atom": 0.58, "easy_axis": "c", "direction_is_clear_of_the_k_point_error": true, "anisotropy_field_T": 3.5, "magnetic_hardness_parameter": 1.89, "bound_on_the_energy_product_kJ_per_m3": 48, "spin_magnetisation_T": 0.49, "orbital_moments_μB": {"spins along c": {"Ru": 0.088, "Pd1": 0.043, "Pd2": 0.05}, "spins along a": {"Ru": 0.089, "Pd1": 0.04, "Pd2": 0.05}}}, "ground_state": {"method": "r²SCAN", "program": "dft", "energy_above_hull_meV_per_atom": 36, "magnetic_order": "ferromagnetic"}, "notes_on_the_results": {"notes": ["Spin–orbit coupling is added to the collinear state by second variation. In r²SCAN the spin moments within atomic spheres are Ru 2.41, Pd1 0.42, Pd2 0.43 μB. The magnetic atoms are taken to be those of Ru.", "The easy axis is c. Spins at right angles to it, along a, cost 0.58 meV per magnetic atom more, so K = 0.69 MJ/m³, to within about 0.07 from the k-points and how they are summed.", "In meV per magnetic atom, the energy along a less that along c is made of +0.54 from spin–orbit coupling in second variation with smearing, +0.02 from removing the smearing and +0.01 from the dipolar fields between the atoms (without a sample's shape). Half the change in each element's spin–orbit energy is Ru +0.00, Pd +0.61. That splits what two elements cause together equally between them, and would add up to the first part if second order were exact.", "Orbital moments are means over a site's atoms, projected on orthogonalised (Löwdin) atomic orbitals, in second variation, and positive where parallel to the atom's spin.", "The dipolar part is summed over the spin density of the run without spin–orbit coupling. It leaves out each atom's field on itself, taking an atom to be all the points that lie nearest to it.", "In its projected form, r²SCAN sees the spin density only along the direction that is being tested, so a tilt of the spins away from that direction has no exchange field.", "The finest k-mesh has 9,720 points. The directions' energies are summed on it by tetrahedra, which have no smearing but converge more slowly with the k-mesh. The density, the spin and orbital moments and the elements' shares have a Gaussian smearing of 0.1 eV. The PAW data and the cutoff, of 495 eV, are the defaults of the DFT code.", "The remaining notes are on the crystal's structure and ground state.", "The ground state leaves out spin–orbit coupling, which is strong on Ru, and can change or remove the moments, and with them the order and any gap."]}, "run_times": {"this_property": ["r²SCAN single point (9 atoms, 360 k-points, spin-polarised): 18 s on 4 vCPUs (Intel Xeon).", "NumPy and SciPy, dipolar sum over the spin density: 5 s on 4 vCPUs (Intel Xeon).", "r²SCAN single point with force-theorem magnetic anisotropy, continued from the converged state, 2 runs (9 atoms, 360 k-points, spin-polarised): 3.6 min (2,880-point k-mesh for the non-self-consistent bands) and 7.8 min (9,720-point k-mesh for the non-self-consistent bands) on 4 vCPUs (Intel Xeon).", "Together these used 47 vCPU-minutes."]}}